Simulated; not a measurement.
{"formula": "PbTh(PO4)2", "space_group": "P-1", "property": "band gap", "method": {"name": "HSE06, without phonons or spin–orbit coupling, but for the values that name the coupling", "program": "dft", "known_error": "In our tests on 56 compounds of Tl, Pb or Bi, HSE06 without spin–orbit coupling missed the measured gap by 0.5 eV on average, and was usually too wide."}, "notes": ["HSE06's band edges were sought on its k-mesh, at points where the ground state's bands lie at or near their edges, and where its own levels pointed to a narrower gap. So a place that symmetry doesn't fix is usually taken from those bands, and is only rough.", "The change that spin–orbit coupling makes to the gap is from HSE06 made self-consistent with it.", "In our tests on 16 gaps under 4 eV, HSE06 with the coupling was 0.2 eV narrower than measured on average, and it can be 1 eV narrower in an ionic crystal.", "Coordinates of k are in the reciprocal axes of the conventional cell."], "values": {"band_gap_eV": 6.09, "gap_type": "indirect", "valence_top_at": "near k = (0.52, 0.34, 0.2)", "conduction_bottom_at": "zone-boundary point k = (0, 0.5, 0.5)", "least_direct_gap_eV": 6.2, "least_direct_gap_at": "zone-boundary point k = (0.5, 0.5, 0)", "band_gap_with_spin_orbit_eV": 5.64, "least_direct_gap_with_spin_orbit_eV": 5.69}, "structure": {"cell": {"a": 6.528, "b": 6.783, "c": 7.109, "alpha": 88.03, "beta": 89.78, "gamma": 77.41}, "sites": [["Pb", "2i", 0.082, 0.2094, 0.159], ["Th", "2i", 0.3803, 0.2709, 0.673], ["P", "2i", 0.1174, 0.6936, 0.3451], ["P", "2i", 0.4052, 0.7969, 0.8253], ["O", "2i", 0.009, 0.3849, 0.8082], ["O", "2i", 0.0543, 0.2233, 0.5113], ["O", "2i", 0.2207, 0.9786, 0.8545], ["O", "2i", 0.2386, 0.8506, 0.2704], ["O", "2i", 0.2965, 0.5253, 0.4252], ["O", "2i", 0.3211, 0.6076, 0.7936], ["O", "2i", 0.441, 0.2392, 0.0079], ["O", "2i", 0.4824, 0.133, 0.351]], "relaxed_in": "r²SCAN", "starting_structure": "a guess, made by putting other elements into another crystal's structure, and relaxing or resizing it with learned potentials"}, "ground_state": {"method": "r²SCAN", "program": "dft", "energy_above_hull_meV_per_atom": 0, "band_gap_eV": 4.78, "band_gap_with_spin_orbit_eV": 4.64, "magnetic_order": "none"}, "run_times": {"this_property": ["HSE06 single point with band energies, 2 runs (24 atoms): 13 s (12 k-points, bands at 5 k-points) and 1.7 min (3×3×3 k-mesh, bands at 10 k-points) on 16 vCPUs.", "HSE06+SOC single point with band energies (24 atoms, 12 k-points, bands at 5 k-points): 2.6 min on 16 vCPUs (Intel Xeon).", "Together these used 71 vCPU-minutes."]}}